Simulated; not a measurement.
{"step": "TiH(NH2)F* → Ti(NH2)F* + H*", "face": "TiN(100)", "method": "r²SCAN+rVV10 single points in two plane-wave PAW programs, our DFT code and VASP 6.6.1 (at 600 eV, mostly on its GW or hard potentials, with real-space projectors and from a rough start in RPBE), on a saddle and the minima on its two sides, as rev-vdW-DF2 made them from a learned potential's path. They share the slab of 96 atoms, the k-mesh and the smearing. Both values are without spin, so that they can be compared. rev-vdW-DF2 found no moment at the saddle, though r²SCAN may have a lower, magnetic state. The minima needn't be the lowest states of the reactants and products, and a star marks what is adsorbed. This tests the programs, and says nothing of the functional's own error.", "bonded": {"before": "Ti to 1 N and 4 Ti; F to 1 Ti; H to 1 Ti; N to 1 Ti", "top": "Ti to 1 N and 4 Ti; F to 1 Ti; H to 2 Ti; N to 1 Ti", "after": "Ti to 1 N and 4 Ti; F to 1 Ti; H to 1 Ti; N to 1 Ti"}, "top_above_the_minimum_before_it_eV": {"our DFT code": 1.147, "VASP": 1.145, "difference": "0.002 eV, 0.2% of their mean size"}, "top_above_the_minimum_after_it_eV": {"our DFT code": 0.429, "VASP": 0.43, "difference": "0.001 eV, 0.2% of their mean size"}, "run_times": ["r²SCAN+rVV10 single point on a slab in our DFT code, with a search for lower electronic states, 3 runs (102 atoms): 138 to 391 s each on 16 vCPUs (AMD EPYC, Intel Xeon)."]}